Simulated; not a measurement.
{"material": "Pna2₁ MgSiN₂(100) on Pmc2₁ AlGaN₂(010) [wurtzite (10-10)]", "family": "junctions of semiconductors and insulators", "design": {"substrate": "AlGaN2", "film": "MgSiN2", "fit": 1}, "method": "One abrupt interface between two stoichiometric slabs in vacuum, at 0 K, with the film strained to the substrate. Indices are on the axes of each space group's standard setting. Each crystal was relaxed beforehand in r²SCAN+rVV10 in VASP. The learned potential PET-MAD ranked its faces and endings, and with D3 chose the arrangement, and but for magnetic metals and some other magnets set the film's thinning and inner displacements and each slab's far face, which DFT holds as they are. r²SCAN+rVV10 in our DFT code (PAW, 480 eV, dipole correction) relaxed up to 6 Å on each side of the interface, and the same atoms of each slab alone, for up to three pairs of endings. The values are those of the pair with the highest work of separation less the cost of its two cuts, which is the potential's less what the bare slabs gain in DFT. Band edges are those of the unstrained bulk crystals in HSE06, plus any spin–orbit shift from r²SCAN in VASP, lined up by the atoms' potentials in each slab's middle, and followed to the interface along any field there.", "check_against_measurements": {"summary": "The valence offsets were compared with published measurements on 103 pairs, whatever face was measured, and the conduction offsets on 40, many of them derived from measured gaps. They were 0.91 and 0.93 eV off (root mean square). Half of the valence offsets were within 0.38 eV, but 19 missed by over 1 eV, and the worst by 3.9 eV. Sorted afterwards, those with a face that is said to be made neutral by a partly filled plane, or with a warning of a field, did no better than predicting no change, and those with a gap of over 6 eV were about 1.2 eV off. The work and the dipole are unchecked. About a fifth of the library was added after this comparison: most of its magnets, ordered alloys and semimetals, every crystal of over 24 atoms, and those with Pr, Nd or a noble gas.", "properties": {"valence offset": {"bar": "missed, with a mean error in a change of 0.92 eV, against a bar of 0.35 and 1.76 for predicting no change", "least_change_taken_as_resolved": "0.95 eV"}, "conduction offset": {"bar": "missed, with a mean error in a change of 0.70 eV, against a bar of 0.35 and 1.42 for predicting no change", "least_change_taken_as_resolved": "0.95 eV"}}}, "warnings": ["Under this face, AlGaN₂'s ordered cell has planes with unlike shares of Ga and Al, where a random alloy's are alike. So its bare levels and the values belong to this ordering and ending, and needn't be the alloy's.", "AlGaN₂ is a small ordered cell, which stands for a crystal whose mixed atoms are usually disordered. Its gap and band edges may differ from a random one's by a few tenths of an eV.", "Nothing tests how far the two crystals would react in time, or whether this interface could be grown. Other faces, endings or oxygen contents can give very different values."], "substrate": {"formula": "AlGaN2", "space_group": "Pmc2_1", "lattice_lengths_A": [3.141, 5.435, 5.088], "face": "(010)", "cells_in_the_ending": 1, "outer_planes_before_relaxing": "GaN, AlN at 0.9 Å, AlN at 2.7 Å", "on_the_relaxed_bare_face": "each element's outermost atom lies at a depth of 0.0 Å for N, 0.2 Å for Ga and 0.8 Å for Al", "hse06_gap_eV": 4.39, "r2scan_rvv10_gap_without_spin_orbit_coupling_eV": 3.55, "spin_orbit_coupling_included": true, "bare_ionisation_energy_eV": 6.84, "bare_electron_affinity_eV": 2.45}, "film": {"formula": "MgSiN2", "space_group": "Pna2_1", "lattice_lengths_A": [5.261, 6.445, 4.974], "face": "(100)", "cells_in_the_ending": 1, "outer_planes_before_relaxing": "MgSiN, N at 0.3 Å, MgSiN at 0.9 Å, N at 1.1 Å", "on_the_relaxed_bare_face": "each element's outermost atom lies at a depth of 0.0 Å for N, 0.0 Å for Mg and 0.6 Å for Si", "note": "The lattice lengths are the unstrained crystal's, and the bare levels the strained film's.", "hse06_gap_eV": 5.59, "r2scan_rvv10_gap_without_spin_orbit_coupling_eV": 4.77, "spin_orbit_coupling_included": false, "bare_ionisation_energy_eV": 6.38, "bare_electron_affinity_eV": 0.8}, "fit": "1 cell of MgSiN₂(100) on 2 of AlGaN₂(010), with [001] along [001], in 32.0 Å² and 120 atoms; the film is strained by +2.3% and −2.5% in the plane and +0.7% along its normal", "values": {"valence_offset_eV": -0.27, "conduction_offset_eV": 0.93, "work_of_separation_J_per_m2": 4.15, "shortest_distance_across_A": 1.8, "interface_dipole_eV": -0.73, "alignment": "straddling (type I), with the lower conduction edge in AlGaN₂ and the higher valence edge in AlGaN₂"}, "standard_errors": {}, "definitions": {"valence_offset_eV": "The film's valence edge less the substrate's.", "conduction_offset_eV": "The film's conduction edge less the substrate's.", "work_of_separation_J_per_m2": "The energy to part the interface into two relaxed slabs, with the film still strained.", "shortest_distance_across_A": "The shortest distance between an atom of the substrate and one of the film.", "interface_dipole_eV": "How far joining raises the film's levels against the substrate's, from where a common vacuum level puts them."}, "search": ["the learned potential PET-MAD, with D3's dispersion, relaxed 32 placings, and has a work of separation of 4.18 J/m² for this one", "AlGaN₂ ends, before relaxing and in one cell of its face, in GaN, AlN at 0.9 Å, AlN at 2.7 Å", "MgSiN₂ ends, before relaxing and in one cell of its face, in MgSiN, N at 0.3 Å, MgSiN at 0.9 Å, N at 1.1 Å", "AlGaN₂'s indices are on its ordered cell's axes, and its (010) is the (10-10) face of its parent wurtzite"], "other_endings": [], "bonding": "shortest distance across 1.80 Å (Si–N, the film's atom first); contacts within 1.17 times their covalent radii and 0.7 Å of both atoms' shortest: Si–N 3.1 per nm² at 1.80 Å, N–Ga 6.3 per nm² at 1.91–2.00 Å, Mg–N 3.1 per nm² at 2.01 Å", "structure": {"cell_A": [[0.0, 5.088, 0.0], [-6.283, 0.0, 0.0], [0.0, 0.0, 51.84]], "symbols": "Ga N Al N N Al N Ga Ga N Al N N Al N Ga Ga N Al N N Al N Ga Ga N Al N N Al N Ga Ga N Al N N Al N Ga Ga N Al N N Al N Ga Ga N Al N N Al N Ga Ga N Al N N Al N Ga N Mg Si N N Si Mg N N Mg Si N N Si Mg N N Mg Si N N Si Mg N N Mg Si N N Si Mg N N Mg Si N N Si Mg N N Mg Si N N Si Mg N N Mg Si N N Si Mg N", "substrate_atoms": 64, "positions_from_the_learned_potential_A": [[-3.14, 0.17, 6.88], [-3.14, 1.96, 6.67], [-1.57, 2.53, 7.43], [-1.57, 4.42, 7.54], [-1.57, 1.89, 9.27], [-1.57, 0.01, 9.36], [-3.14, 4.5, 10.18], [-3.14, 2.53, 10.2], [-3.14, 0.0, 12.04], [-3.14, 1.96, 12.07], [-1.57, 2.54, 12.94], [-1.57, 4.43, 12.98], [-1.57, 1.89, 14.71], [-1.57, 0.0, 14.74], [-3.14, 4.51, 15.62], [-3.14, 2.55, 15.64], [-3.14, 0.0, 17.47], [-3.14, 1.96, 17.5], [-1.57, 2.54, 18.38], [-1.57, 4.43, 18.41], [-1.57, 1.89, 20.14], [-1.57, 0.0, 20.18], [-3.14, 4.51, 21.05], [-3.14, 2.55, 21.08], [-3.14, 5.09, 22.91], [-3.15, 1.96, 22.94], [-1.56, 2.55, 23.79], [-1.55, 4.44, 23.84], [-1.55, 1.89, 25.54], [-1.58, 5.09, 25.6], [-3.14, 4.49, 26.37], [-3.13, 2.58, 26.47], [-0.0, 0.17, 6.88], [-6.28, 1.96, 6.67], [-4.71, 2.53, 7.43], [-4.71, 4.42, 7.54], [-4.71, 1.89, 9.27], [-4.71, 0.01, 9.36], [-0.0, 4.5, 10.18], [-0.0, 2.53, 10.2], [0.0, 0.0, 12.04], [0.0, 1.96, 12.07], [-4.71, 2.54, 12.94], [-4.71, 4.43, 12.98], [-4.71, 1.89, 14.71], [-4.71, 0.0, 14.74], [0.0, 4.51, 15.62], [0.0, 2.55, 15.64], [0.0, 0.0, 17.47], [0.0, 1.96, 17.5], [-4.71, 2.54, 18.38], [-4.71, 4.43, 18.41], [-4.71, 1.89, 20.14], [-4.71, 0.0, 20.18], [0.0, 4.51, 21.05], [0.0, 2.55, 21.08], [-0.0, 0.01, 22.89], [-6.28, 1.96, 22.93], [-4.72, 2.55, 23.81], [-4.74, 4.44, 23.84], [-4.74, 1.9, 25.59], [-4.69, 5.09, 25.6], [-6.25, 4.52, 26.63], [-0.03, 2.51, 26.51], [-4.86, 4.57, 45.17], [-4.74, 2.58, 45.12], [-1.53, 2.63, 44.6], [-1.41, 4.25, 44.82], [-0.17, 1.7, 44.38], [-6.21, 5.01, 44.31], [-3.19, 5.02, 44.23], [-3.0, 2.03, 44.04], [-6.14, 4.62, 42.54], [-6.26, 2.49, 42.37], [-3.18, 2.53, 42.32], [-3.34, 4.25, 42.24], [-4.54, 1.7, 41.68], [-4.74, 5.05, 41.6], [-1.58, 5.02, 41.51], [-1.77, 2.05, 41.39], [-4.9, 4.6, 39.91], [-4.71, 2.48, 39.79], [-1.58, 2.52, 39.7], [-1.41, 4.26, 39.59], [-0.19, 1.71, 39.05], [-0.01, 5.06, 38.95], [-3.17, 5.02, 38.85], [-2.97, 2.06, 38.73], [-6.11, 4.6, 37.26], [-0.03, 2.48, 37.14], [-3.15, 2.52, 37.05], [-3.33, 4.26, 36.94], [-4.55, 1.72, 36.4], [-4.73, 5.06, 36.3], [-1.57, 5.02, 36.2], [-1.76, 2.05, 36.08], [-4.9, 4.6, 34.61], [-4.71, 2.48, 34.49], [-1.58, 2.52, 34.4], [-1.41, 4.26, 34.29], [-0.19, 1.71, 33.76], [-0.01, 5.06, 33.65], [-3.17, 5.02, 33.55], [-2.97, 2.06, 33.43], [-6.11, 4.6, 31.98], [-0.02, 2.49, 31.86], [-3.14, 2.51, 31.74], [-3.34, 4.25, 31.63], [-4.55, 1.71, 31.12], [-4.74, 5.07, 30.99], [-1.57, 5.03, 30.93], [-1.73, 2.05, 30.81], [-4.95, 4.62, 29.3], [-4.75, 2.5, 29.22], [-1.64, 2.54, 29.12], [-1.42, 4.27, 29.05], [-0.21, 1.75, 28.35], [-0.06, 5.05, 28.33], [-3.17, 5.07, 28.3], [-3.04, 2.05, 28.3]], "relaxed_positions_A": [[-3.14, 0.17, 6.88], [-3.14, 1.96, 6.67], [-1.57, 2.53, 7.43], [-1.57, 4.42, 7.54], [-1.57, 1.89, 9.27], [-1.57, 0.01, 9.36], [-3.14, 4.5, 10.18], [-3.14, 2.53, 10.2], [-3.14, 0.0, 12.04], [-3.14, 1.96, 12.07], [-1.57, 2.54, 12.94], [-1.57, 4.43, 12.98], [-1.57, 1.89, 14.71], [-1.57, 0.0, 14.74], [-3.14, 4.51, 15.62], [-3.14, 2.55, 15.64], [-3.14, 0.0, 17.47], [-3.14, 1.96, 17.5], [-1.57, 2.54, 18.38], [-1.57, 4.43, 18.41], [-1.57, 1.89, 20.14], [-1.57, 0.0, 20.18], [-3.14, 4.51, 21.05], [-3.14, 2.55, 21.08], [-3.14, 5.09, 22.92], [-3.15, 1.96, 22.94], [-1.56, 2.55, 23.79], [-1.55, 4.44, 23.84], [-1.55, 1.89, 25.54], [-1.58, 5.09, 25.61], [-3.14, 4.49, 26.37], [-3.12, 2.57, 26.47], [-0.0, 0.17, 6.88], [-6.28, 1.96, 6.67], [-4.71, 2.53, 7.43], [-4.71, 4.42, 7.54], [-4.71, 1.89, 9.27], [-4.71, 0.01, 9.36], [-0.0, 4.5, 10.18], [-0.0, 2.53, 10.2], [0.0, 0.0, 12.04], [0.0, 1.96, 12.07], [-4.71, 2.54, 12.94], [-4.71, 4.43, 12.98], [-4.71, 1.89, 14.71], [-4.71, 0.0, 14.74], [0.0, 4.51, 15.62], [0.0, 2.55, 15.64], [0.0, 0.0, 17.47], [0.0, 1.96, 17.5], [-4.71, 2.54, 18.38], [-4.71, 4.43, 18.41], [-4.71, 1.89, 20.14], [-4.71, 0.0, 20.18], [0.0, 4.51, 21.05], [0.0, 2.55, 21.08], [0.0, 0.01, 22.89], [-6.28, 1.96, 22.92], [-4.72, 2.55, 23.81], [-4.73, 4.44, 23.84], [-4.74, 1.89, 25.59], [-4.69, 5.09, 25.61], [-6.25, 4.52, 26.63], [-0.03, 2.51, 26.52], [-4.86, 4.56, 45.19], [-4.74, 2.57, 45.14], [-1.53, 2.62, 44.62], [-1.41, 4.24, 44.83], [-0.17, 1.69, 44.4], [-6.21, 5.0, 44.33], [-3.19, 5.01, 44.25], [-3.0, 2.02, 44.05], [-6.14, 4.61, 42.56], [-6.26, 2.48, 42.39], [-3.18, 2.52, 42.33], [-3.34, 4.25, 42.25], [-4.54, 1.7, 41.7], [-4.74, 5.04, 41.62], [-1.58, 5.02, 41.53], [-1.77, 2.05, 41.41], [-4.9, 4.59, 39.93], [-4.71, 2.47, 39.81], [-1.59, 2.51, 39.72], [-1.41, 4.25, 39.61], [-0.2, 1.7, 39.07], [-0.01, 5.05, 38.96], [-3.17, 5.01, 38.87], [-2.97, 2.05, 38.75], [-6.11, 4.59, 37.28], [-0.03, 2.47, 37.16], [-3.15, 2.51, 37.06], [-3.33, 4.25, 36.96], [-4.55, 1.71, 36.42], [-4.73, 5.05, 36.31], [-1.57, 5.01, 36.22], [-1.76, 2.04, 36.1], [-4.9, 4.59, 34.63], [-4.71, 2.47, 34.51], [-1.59, 2.51, 34.42], [-1.41, 4.25, 34.31], [-0.2, 1.7, 33.77], [-0.01, 5.05, 33.67], [-3.17, 5.01, 33.57], [-2.97, 2.05, 33.45], [-6.11, 4.59, 31.99], [-0.02, 2.48, 31.88], [-3.14, 2.51, 31.76], [-3.34, 4.25, 31.64], [-4.55, 1.71, 31.13], [-4.74, 5.06, 31.0], [-1.57, 5.02, 30.94], [-1.72, 2.05, 30.82], [-4.96, 4.61, 29.31], [-4.76, 2.49, 29.24], [-1.64, 2.53, 29.13], [-1.42, 4.27, 29.05], [-0.22, 1.74, 28.35], [-0.06, 5.04, 28.34], [-3.17, 5.06, 28.3], [-3.05, 2.04, 28.3]], "largest_force_eV_per_A": 0.069}, "run_times": ["structure search with the learned potential PET-MAD and D3 (120 atoms): 248 s on 16 vCPUs (AMD EPYC).", "r²SCAN+rVV10 potentials and edges of a bulk crystal in our DFT code, 2 runs (8 to 16 atoms): 5 to 6 s each on 16 vCPUs (AMD EPYC).", "HSE06 band edges of a bulk crystal in our DFT code, 2 runs (8 to 16 atoms): 7 to 16 s each on 16 vCPUs (AMD EPYC).", "r²SCAN+rVV10 relaxation of a slab in our DFT code, 3 runs (56 to 120 atoms): 49 to 250 s each on 16 vCPUs (AMD EPYC, Intel Xeon).", "r²SCAN+rVV10 single point of a slab in our DFT code, 3 runs (56 to 120 atoms): 11 to 172 s each on 16 vCPUs (AMD EPYC, Intel Xeon)."]}